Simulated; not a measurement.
{"formula": "Ra3HgNb2O9", "space_group": "P-3m1", "property": "band gap", "method": {"name": "HSE06, without phonons or spin–orbit coupling, but for the values that name the coupling", "program": "dft"}, "notes": ["HSE06's band edges were sought on its k-mesh, at points where the ground state's bands lie at or near their edges, and where its own levels pointed to a narrower gap. So a place that symmetry doesn't fix is usually taken from those bands, and is only rough.", "The change that spin–orbit coupling makes to the gap is from HSE06 made self-consistent with it.", "Coordinates of k are in the reciprocal axes of the conventional cell.", "The remaining notes are on the crystal's structure and ground state.", "Nearly all the compounds of Ra from which the hull is built are copies of like elements' compounds, so a missing competing phase is likelier than usual."], "values": {"band_gap_eV": 4.27, "gap_type": "indirect", "valence_top_at": "near k = (0.33, 0, 0.17)", "conduction_bottom_at": "Γ", "least_direct_gap_eV": 4.38, "least_direct_gap_at": "A", "band_gap_with_spin_orbit_eV": 4.22, "least_direct_gap_with_spin_orbit_eV": 4.29}, "structure": {"cell": {"a": 5.988, "c": 7.421}, "sites": [["Ra", "1a", 0, 0, 0], ["Ra", "2d", "1/3", "2/3", 0.3339], ["Hg", "1b", 0, 0, 0.5], ["Nb", "2d", "1/3", "2/3", 0.8341], ["O", "3e", 0.5, 0, 0], ["O", "6i", 0.1794, 0.8206, 0.6916]], "relaxed_in": "r²SCAN", "starting_structure": "a guess, made by putting other elements into a known structure and scaling its cell"}, "ground_state": {"method": "r²SCAN", "program": "dft", "energy_above_hull_meV_per_atom": 8, "band_gap_eV": 3.26, "band_gap_with_spin_orbit_eV": 3.21, "magnetic_order": "none"}, "notes_on_the_results": {"on_the_method": {"known_error": "In our tests on 35 oxides of early transition metals to which it gave over 4 eV, HSE06's gap was always wider than the measured one, mostly an edge of absorption, by 1.0 eV on average."}}, "run_times": {"this_property": ["HSE06 single point with band energies (15 atoms, 36 k-points, bands at 5 k-points): 35 s on 16 vCPUs (Intel Xeon).", "HSE06 single point (15 atoms, 18 k-points): 9 s on 16 vCPUs (Intel Xeon).", "HSE06+SOC single point (15 atoms, 18 k-points): 2.5 min on 32 vCPUs (Intel Xeon).", "Together these used 92 vCPU-minutes."]}}